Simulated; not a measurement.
{"material": "amorphous Si₈₂Y₁₃Sc₅ oxynitride with 38% N", "family": "silicate, aluminate and oxynitride glasses", "design": {"Al": 0, "Mg": 0, "Sr": 0, "La": 0, "Y": 13, "Sc": 5, "Ta": 0, "Ti": 0, "nitrogen": 38}, "nominal_atomic_percent": {"Si": 31.48, "Y": 4.99, "Sc": 1.92, "O": 38.2, "N": 23.41}, "method": "One small cell of this glass, which a learned potential quenched from the melt. r²SCAN in the DFT code relaxed the atoms without spin, in a cell whose volume the potential had set, and HSE06 was run on the result. A gap lies between a cell's highest filled and lowest empty levels at Γ, so tail and defect states count. The formation energy is from the elements' crystals and O₂ and N₂ molecules, with no correction. The quench is many orders of magnitude faster than any real melt's, and the glass has no hydrogen or pores, so a deposited film may be denser or lighter. This composition may crystallise, unmix or lose nitrogen when it is really melted.", "check_against_measurements": "None of these values has been checked against measurements.", "atoms_in_the_cell": {"N": 19, "O": 31, "Sc": 1, "Si": 26, "Y": 4}, "shows_crystalline_order": false, "formation_energy_ev_per_atom": -2.234, "r2scan_gap_ev": 3.066, "hse06_gap_ev": 3.984, "relaxation": {"converged": true, "steps": 6, "energy_change_ev": -0.176, "largest_force_left_ev_per_angstrom": 0.047}, "structure_from_the_learned_potential": {"cubic_cell_side_angstrom": 10.128, "positions_angstrom": {"N": [[2.206, 6.537, 5.739], [3.827, 7.274, 9.432], [3.433, 9.1, 4.967], [7.73, 6.549, 9.672], [0.813, 6.509, 2.198], [9.081, 7.108, 4.363], [8.138, 5.66, 2.146], [3.469, 2.017, 4.855], [3.004, 5.184, 0.982], [7.335, 4.955, 4.848], [4.626, 3.211, 2.323], [1.706, 0.755, 3.552], [7.244, 9.049, 8.589], [4.392, 4.501, 5.497], [0.796, 0.362, 0.9], [4.671, 0.553, 3.131], [7.538, 3.994, 9.992], [6.497, 3.943, 7.238], [1.845, 3.922, 6.259]], "O": [[9.952, 2.129, 6.288], [4.585, 4.539, 9.111], [1.526, 6.073, 8.23], [2.4, 2.597, 0.61], [8.816, 8.532, 0.662], [7.253, 0.386, 2.864], [9.696, 5.621, 6.47], [5.837, 9.085, 6.393], [9.568, 1.674, 2.838], [4.065, 2.621, 7.429], [7.562, 6.946, 6.733], [6.141, 8.942, 0.987], [5.63, 5.858, 0.955], [2.795, 8.52, 7.433], [0.766, 8.831, 5.683], [9.615, 4.537, 3.714], [1.997, 4.04, 2.86], [0.95, 1.56, 8.716], [9.86, 4.012, 8.37], [7.99, 1.375, 0.664], [5.894, 8.458, 3.687], [9.734, 9.332, 3.309], [4.875, 6.946, 5.483], [1.021, 8.236, 9.298], [7.479, 3.063, 2.678], [6.026, 2.63, 4.719], [5.93, 2.048, 9.117], [3.363, 6.243, 3.446], [8.542, 1.813, 8.464], [3.213, 0.367, 9.586], [8.414, 9.22, 5.894]], "Sc": [[8.051, 4.994, 8.173]], "Si": [[9.578, 6.138, 3.048], [3.212, 0.454, 4.102], [2.249, 5.666, 2.412], [3.375, 3.229, 6.076], [6.072, 4.025, 5.6], [2.254, 8.258, 5.886], [0.5, 0.357, 2.534], [5.034, 8.48, 5.065], [7.966, 4.422, 3.35], [1.255, 5.423, 6.702], [3.682, 5.958, 5.024], [3.176, 3.564, 1.656], [5.271, 3.34, 8.263], [8.4, 6.133, 5.554], [4.269, 5.78, 0.021], [7.334, 8.598, 6.953], [8.051, 1.628, 2.279], [7.177, 5.407, 0.711], [9.536, 8.707, 4.779], [4.8, 2.26, 3.649], [2.339, 7.491, 8.667], [7.38, 8.207, 10.091], [5.929, 9.636, 2.557], [7.466, 2.393, 9.606], [1.942, 1.192, 10.092], [9.979, 2.502, 7.835]], "Y": [[10.053, 6.67, 0.151], [9.546, 10.014, 9.377], [4.731, 9.354, 8.787], [0.888, 2.701, 4.484]]}}, "structure_relaxed_by_dft": {"cubic_cell_side_angstrom": 10.128, "positions_angstrom": {"N": [[2.216, 6.535, 5.733], [3.841, 7.281, 9.399], [3.446, 9.098, 4.957], [7.734, 6.56, 9.685], [0.796, 6.502, 2.178], [9.087, 7.109, 4.371], [8.119, 5.633, 2.153], [3.446, 2.031, 4.846], [2.987, 5.2, 0.961], [7.34, 4.944, 4.878], [4.611, 3.258, 2.349], [1.714, 0.727, 3.539], [7.255, 9.052, 8.576], [4.392, 4.486, 5.492], [0.805, 0.369, 0.881], [4.677, 0.575, 3.128], [7.516, 4.008, 9.99], [6.477, 3.913, 7.254], [1.837, 3.912, 6.259]], "O": [[9.934, 2.12, 6.322], [4.592, 4.547, 9.119], [1.541, 6.076, 8.217], [2.412, 2.611, 0.617], [8.844, 8.528, 0.634], [7.261, 0.375, 2.898], [9.707, 5.621, 6.474], [5.84, 9.072, 6.37], [9.586, 1.658, 2.813], [4.042, 2.613, 7.444], [7.574, 6.945, 6.733], [6.16, 8.956, 0.969], [5.617, 5.885, 0.958], [2.744, 8.542, 7.423], [0.769, 8.832, 5.656], [9.607, 4.568, 3.754], [2.0, 4.051, 2.858], [0.97, 1.582, 8.714], [9.838, 4.037, 8.406], [7.935, 1.382, 0.697], [5.893, 8.446, 3.658], [9.72, 9.322, 3.292], [4.885, 6.936, 5.467], [1.016, 8.197, 9.298], [7.499, 3.055, 2.711], [6.026, 2.62, 4.732], [5.912, 2.048, 9.144], [3.365, 6.245, 3.435], [8.552, 1.827, 8.514], [3.208, 0.378, 9.591], [8.426, 9.228, 5.891]], "Sc": [[8.005, 4.975, 8.18]], "Si": [[9.566, 6.142, 3.039], [3.221, 0.458, 4.104], [2.243, 5.665, 2.412], [3.364, 3.231, 6.082], [6.07, 4.012, 5.617], [2.259, 8.255, 5.866], [0.509, 0.338, 2.519], [5.037, 8.464, 5.039], [7.974, 4.413, 3.375], [1.268, 5.417, 6.692], [3.688, 5.939, 5.007], [3.172, 3.581, 1.66], [5.244, 3.328, 8.281], [8.419, 6.127, 5.562], [4.267, 5.791, 0.017], [7.328, 8.6, 6.941], [8.06, 1.612, 2.301], [7.156, 5.426, 0.709], [9.533, 8.708, 4.766], [4.797, 2.291, 3.653], [2.348, 7.49, 8.642], [7.403, 8.218, 10.078], [5.922, 9.654, 2.56], [7.451, 2.39, 9.625], [1.94, 1.231, 10.089], [9.976, 2.523, 7.861]], "Y": [[10.087, 6.574, 0.093], [9.612, 9.983, 9.338], [4.736, 9.393, 8.822], [0.914, 2.682, 4.496]]}}, "run_times": ["a learned potential's quench at 7 K/ps in LAMMPS, 4 melts to a run, 4 runs (399 to 401 atoms): 3,605 to 3,892 s each on 4 vCPUs (AMD EPYC).", "a learned potential's quench of 6 small cells in LAMMPS (81 atoms): 374 s on 4 vCPUs (AMD EPYC).", "r²SCAN relaxation, 6 runs (78 to 83 atoms): 35 to 63 s each on 16 vCPUs (Intel Xeon).", "r²SCAN single point, 6 runs (78 to 83 atoms): 6 to 14 s each on 16 vCPUs (Intel Xeon).", "HSE06 single point, 6 runs (78 to 83 atoms): 16 to 26 s each on 16 vCPUs (Intel Xeon)."]}